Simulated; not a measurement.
{"property": "how strain changes a point defect's energies", "host": "anatase TiO2", "formula": "TiO2", "defect": "Fe on a site of Ti", "symbol": "Fe_Ti", "method": "Plane-wave PAW DFT, in a supercell of 162 sites with one k-point away from Γ, Gaussian smearing of 0.01 eV and no symmetry, at 0 K and without vibrations, dispersion or spin–orbit coupling. Each charge starts from its own lowest site, structure and spin, which a search of many sites, rebonded shapes and random moves had found in r²SCAN and HSE06, without strain. HSE06 relaxed the atoms to 0.005 eV/Å without strain, and to 0.01 at each strain of the series. DD-r²SCAN and r²SCAN each moved the atoms again, without strain. Each method has its own lattice and elastic constants, and its cutoff's middle is 510 eV in HSE06, 570 eV in DD-r²SCAN and 570 eV in r²SCAN. DD-r²SCAN is a dielectric-dependent global hybrid on r²SCAN, whose 16.6% of exact exchange is the inverse of r²SCAN's optical permittivity. Each relaxed cell was searched for lower electronic states, with an open shell's net spin held. A strained one starts from the unstrained structure and magnetic order, so another form may come lower under strain. Dipoles come from the stress less the perfect supercell's, averaged over the defect's own symmetry. Charged formation energies have Kumagai and Oba's correction, with r²SCAN's static permittivity and its slope in the strain. Their dipoles take the band edge's own slope, in place of the program's estimated offset.", "known_error": "Against measurements, and as a share of their mean size, HSE06 missed the volumes of 12 dopants in Si, Ge, GaAs and diamond by 20% on average, the pressure shifts of 16 levels in Si, Ge, GaAs and InP by 19%, and the traceless dipoles of 6 defects in Si and diamond by 26%, with every clear sign right. Most of those levels' shifts are largely the band's own. No other host was checked, and so no oxide or nitride.", "definitions": "Strain and stress are positive in tension. The conventional cell's a lies along x and its b in the plane of x and y, and tensors are listed as xx, yy, zz, yz, xz and xy. The elastic dipole is minus the formation energy's slope in the strain, with the atoms' chemical potentials fixed. The relaxation volume is that energy's slope in the pressure, where 1 Å³ is 6.24 meV/GPa. It's the crystal's change of volume at a fixed number of sites. An atom's listed neighbours are only its nearest, and may leave out bonds that are over about a tenth longer. A charged defect's values depend on where its electrons go, and have the Fermi level tied to the valence band's top unless they name the conduction band. Where a strain splits either edge, dipoles and slopes take its mean, while the series takes the highest valence state and the lowest conduction one. Under biaxial strain the crystal is a film on the named plane with a free face, and under uniaxial stress a bar along the named direction with free sides, both by linear elasticity. The values hold only for the printed form and its copies under the host's symmetry. Any form on an unlike site or along an unlike bond wasn't strained, though it can lie close in energy and have slopes of the other sign.", "notes": ["This host's static permittivity grows quickly under tension, and its inverse is extrapolated linearly, so charged states' values there are less sure.", "By the search it can also take the charge +1 and +2, at which it wasn't strained.", "All the methods share a supercell and k-point that needn't have the host's symmetry. Where an unpaired electron has nearly equal orbitals to choose from, that can pick one or turn the dipole.", "At a biaxial strain of -2% in HSE06, the charge 0 may have changed its form, as an atom moved 0.26 Å and its energy is 65 meV lower than the stresses account for."], "host_crystal": {"space_group": "I4_1/amd", "a_b_c_Å": {"HSE06": [3.759, 3.759, 9.586], "DD-r²SCAN": [3.758, 3.758, 9.541], "r²SCAN": [3.777, 3.777, 9.581]}, "volume_per_atom_Å3": {"HSE06": 11.29, "DD-r²SCAN": 11.23, "r²SCAN": 11.39}, "bulk_modulus_GPa": {"HSE06": 201, "DD-r²SCAN": 204, "r²SCAN": 189}, "elastic_constants_in_HSE06_GPa": {"C11": 371, "C12": 164, "C13": 159, "C33": 227, "C44": 53, "C66": 67}, "band_gap_eV": {"HSE06": 3.71, "DD-r²SCAN": 4.0, "r²SCAN": 2.52}, "gap_under_pressure_meV_per_GPa": {"HSE06": -1.3, "DD-r²SCAN": -1.5, "r²SCAN": -3.4}, "dipole_to_add_per_unit_charge_for_the_conduction_band_in_HSE06_eV": [3.4, 3.4, -2.6, 0.0, 0.0, 0.0]}, "states": [{"charge": 0, "net_spin_μB": 4, "structure_in_HSE06": {"point_group_within_0.04_Å": "-42m", "in_words": "One Fe has 6 O at 1.82 to 1.97 Å, and lies on a site of Ti, which in the perfect crystal has 6 neighbours at a mean 1.94 Å. The largest moments, in μB, are 3.49 on Fe.", "nearest_atoms_Å": ["Fe 0.00 0.00 0.00", "O 0.00 0.00 -1.82", "O 0.00 0.00 1.83", "O 0.00 -1.91 -0.39", "O 0.00 1.91 -0.39", "O 1.92 0.00 0.40", "O -1.92 0.00 0.40"]}, "Bader_charges_and_volumes_in_HSE06": "Fe +2.06 e and 6.8 Å³; the perfect host's O -1.23 e and 13.6 Å³; the perfect host's Ti +2.45 e and 6.8 Å³", "elastic_dipole_eV": {"HSE06": [1.0, 1.0, -3.0, 0.0, 0.0, 0.0], "DD-r²SCAN": [0.6, 0.6, -3.3, 0.0, 0.0, 0.0], "r²SCAN": [0.4, 0.4, -3.1, 0.0, 0.0, 0.0]}, "relaxation_volume_Å3": {"HSE06": -1.2, "DD-r²SCAN": -1.4, "r²SCAN": -1.6}, "slopes_of_the_formation_energy": {"meV_per_%_of_biaxial_strain": {"(0 0 1)": {"HSE06": -61, "DD-r²SCAN": -58, "r²SCAN": -53}}, "meV_per_%_of_strain_under_uniaxial_stress": {"[1 0 0]": {"HSE06": -24, "DD-r²SCAN": -23, "r²SCAN": -21}}}}, {"charge": -1, "net_spin_μB": 5, "structure_in_HSE06": {"point_group_within_0.04_Å": "-42m", "in_words": "One Fe has 6 O at 1.97 to 2.04 Å, and lies on a site of Ti, which in the perfect crystal has 6 neighbours at a mean 1.94 Å. The largest moments, in μB, are 4.20 on Fe, 0.11 on O, 0.11 on O and 0.10 on O.", "nearest_atoms_Å": ["Fe 0.00 0.00 0.00", "O -1.92 0.00 0.45", "O 0.00 1.92 -0.45", "O 1.92 0.00 0.45", "O 0.00 -1.92 -0.45", "O 0.00 0.00 -2.04", "O 0.00 0.00 2.04"]}, "Bader_charges_and_volumes_in_HSE06": "Fe +1.99 e and 7.5 Å³", "elastic_dipole_eV": {"HSE06": [4.0, 4.0, 1.3, 0.0, 0.0, 0.0], "DD-r²SCAN": [3.7, 3.7, 1.0, 0.0, 0.0, 0.0], "r²SCAN": [3.1, 3.1, 0.6, 0.0, 0.0, 0.0]}, "relaxation_volume_Å3": {"HSE06": 1.9, "DD-r²SCAN": 1.6, "r²SCAN": 1.2}, "relaxation_volume_with_the_Fermi_level_at_the_conduction_band_Å3": {"HSE06": 2.1, "DD-r²SCAN": 1.8, "r²SCAN": 1.8}, "slopes_of_the_formation_energy": {"meV_per_%_of_biaxial_strain": {"(0 0 1)": {"HSE06": -63, "DD-r²SCAN": -61, "r²SCAN": -54}}, "meV_per_%_of_strain_under_uniaxial_stress": {"[1 0 0]": {"HSE06": -25, "DD-r²SCAN": -24, "r²SCAN": -22}}}}, {"charge": -2, "net_spin_μB": 4, "structure_in_HSE06": {"point_group_within_0.04_Å": "-42m", "in_words": "One Fe has 6 O at 2.02 to 2.11 Å, and lies on a site of Ti, which in the perfect crystal has 6 neighbours at a mean 1.94 Å. The largest moments, in μB, are 3.63 on Fe.", "nearest_atoms_Å": ["Fe 0.00 0.00 0.00", "O -1.97 -0.01 0.48", "O 0.01 1.97 -0.48", "O 1.97 -0.01 0.48", "O 0.01 -1.97 -0.48", "O 0.00 0.00 -2.11", "O 0.00 0.00 2.11"]}, "Bader_charges_and_volumes_in_HSE06": "Fe +1.57 e and 8.8 Å³", "elastic_dipole_eV": {"HSE06": [11.8, 11.8, 3.8, 0.0, 0.0, 0.0], "DD-r²SCAN": [11.0, 11.0, 2.6, 0.0, 0.0, 0.0], "r²SCAN": [8.3, 8.3, -0.4, 0.0, 0.0, 0.0]}, "relaxation_volume_Å3": {"HSE06": 5.5, "DD-r²SCAN": 4.5, "r²SCAN": 2.2}, "relaxation_volume_with_the_Fermi_level_at_the_conduction_band_Å3": {"HSE06": 5.9, "DD-r²SCAN": 5.0, "r²SCAN": 3.3}, "slopes_of_the_formation_energy": {"meV_per_%_of_biaxial_strain": {"(0 0 1)": {"HSE06": -184, "DD-r²SCAN": -183, "r²SCAN": -172}}, "meV_per_%_of_strain_under_uniaxial_stress": {"[1 0 0]": {"HSE06": -73, "DD-r²SCAN": -73, "r²SCAN": -70}}}}], "levels": [{"transition": "(0/-1)", "above_the_valence_band_eV": {"HSE06": 1.13, "DD-r²SCAN": 1.26, "r²SCAN": 1.02}, "growth_of_its_distance_from_the_valence_band_meV_per_GPa": {"HSE06": 19, "DD-r²SCAN": 19, "r²SCAN": 18}, "growth_of_its_distance_from_the_conduction_band_meV_per_GPa": {"HSE06": -20, "DD-r²SCAN": -20, "r²SCAN": -21}}, {"transition": "(-1/-2)", "notes": ["In r²SCAN it lies outside the gap."], "above_the_valence_band_eV": {"HSE06": 3.69, "DD-r²SCAN": 3.98, "r²SCAN": 2.71}, "growth_of_its_distance_from_the_valence_band_meV_per_GPa": {"HSE06": 23, "DD-r²SCAN": 18, "r²SCAN": 6}, "growth_of_its_distance_from_the_conduction_band_meV_per_GPa": {"HSE06": -24, "DD-r²SCAN": -20, "r²SCAN": -9}}], "agreement_of_the_methods": "Each of the defect's volumes and slopes has 3 methods. Of the 15 that aren't close to zero, they agree on every sign, and their range is a median 14% of the largest size. They agree on the order of the charges' volumes.", "series_in_HSE06": {"hydrostatic_pressure": {"volume_change_%": [-1.5, 0.0, 1.5], "pressure_GPa": [3.09, 0.0, -2.93], "band_gap_eV": [3.703, 3.708, 3.711], "charge_0": {"change_in_formation_energy_meV": [-24, 0, 19], "mean_distance_from_Fe_to_its_6_nearest_O_Å": [1.904, 1.914, 1.925]}, "charge_-1": {"change_in_formation_energy_meV": [34, 0, -38], "mean_distance_from_Fe_to_its_6_nearest_O_Å": [1.982, 1.992, 2.003]}, "charge_-2": {"change_in_formation_energy_meV": [99, 0, -110], "mean_distance_from_Fe_to_its_6_nearest_O_Å": [2.04, 2.054, 2.069]}, "(0/-1)_above_the_valence_band_eV": [1.187, 1.129, 1.072], "(-1/-2)_above_the_valence_band_eV": [3.751, 3.685, 3.613], "notes": ["At -1.5%, (-1/-2) lies in the conduction band, so the charge -2 isn't stable in the gap there, though the supercell holds it."]}, "biaxial_strain_on_(0 0 1)": {"strain_%": [-2.0, -1.0, 0.0, 1.0, 2.0], "stress_GPa": [-6.25, -3.12, 0.0, 3.17, 6.36], "volume_change_per_unit_strain": 0.6, "band_gap_eV": [3.934, 3.819, 3.708, 3.61, 3.522], "rise_of_the_valence_top_beyond_its_mean_slope_meV": [-16, -7, 0, -5, -17], "charge_0": {"change_in_formation_energy_meV": [-28, 55, 0, -63, -131], "mean_distance_from_Fe_to_its_6_nearest_O_Å": [1.921, 1.907, 1.914, 1.922, 1.931]}, "charge_-1": {"change_in_formation_energy_meV": [130, 66, 0, -61, -124], "mean_distance_from_Fe_to_its_6_nearest_O_Å": [1.982, 1.987, 1.992, 1.998, 2.004]}, "charge_-2": {"change_in_formation_energy_meV": [370, 189, 0, -182, -371], "mean_distance_from_Fe_to_its_6_nearest_O_Å": [2.044, 2.049, 2.054, 2.061, 2.068]}, "(0/-1)_above_the_valence_band_eV": [1.286, 1.14, 1.129, 1.131, 1.135], "(-1/-2)_above_the_valence_band_eV": [3.926, 3.808, 3.685, 3.564, 3.439]}, "uniaxial_stress_along_[1 0 0]": {"strain_%": [-1.0, 0.0, 1.0], "stress_GPa": [-2.52, 0.0, 2.47], "volume_change_per_unit_strain": 0.24, "band_gap_eV": [3.755, 3.708, 3.671], "rise_of_the_valence_top_beyond_its_mean_slope_meV": [-5, 0, -3], "charge_0": {"change_in_formation_energy_meV": [2, 0, -41], "mean_distance_from_Fe_to_its_6_nearest_O_Å": [1.912, 1.914, 1.918]}, "charge_-1": {"change_in_formation_energy_meV": [29, 0, -23], "mean_distance_from_Fe_to_its_6_nearest_O_Å": [1.99, 1.992, 1.995]}, "charge_-2": {"change_in_formation_energy_meV": [81, 0, -68], "mean_distance_from_Fe_to_its_6_nearest_O_Å": [2.052, 2.054, 2.057]}, "(0/-1)_above_the_valence_band_eV": [1.156, 1.129, 1.147], "(-1/-2)_above_the_valence_band_eV": [3.737, 3.685, 3.64]}}, "run_times": ["HSE06 relaxation and search for lower states of the perfect supercell, in the DFT code (162 atoms): 39 s on one H200.", "HSE06 relaxation and search for lower states, in the DFT code, 4 runs (162 atoms): 35 to 78 s each on one H100.", "HSE06 relaxations and searches for lower states under strain of the perfect supercell, in the DFT code, 3 runs (162 atoms): 61 to 113 s each on one H200.", "HSE06 relaxations and searches for lower states under strain, in the DFT code, 3 runs (162 atoms): 189 to 377 s each on one H100.", "DD-r²SCAN relaxation and search for lower states of the perfect supercell, in the DFT code (162 atoms): 51 s on one H200.", "DD-r²SCAN relaxation and search for lower states, in the DFT code, 3 runs (162 atoms): 59 to 74 s each on one H100.", "r²SCAN relaxation and search for lower states of the perfect supercell, in the DFT code (162 atoms): 199 s on 8 vCPUs (AMD EPYC).", "r²SCAN relaxation and search for lower states, in the DFT code, 3 runs (162 atoms): 376 to 708 s each on 8 vCPUs (AMD EPYC, Intel Xeon)."]}